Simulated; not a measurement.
{"material": "P-3m1 La₂O₂S(0001) on P4₃2₁2 Y₂Ge₂O₇(100)", "family": "junctions of semiconductors and insulators", "design": {"substrate": "Y2Ge2O7", "film": "La2O2S", "fit": 1}, "method": "One abrupt interface between two stoichiometric slabs in vacuum, at 0 K, with the film strained to the substrate. Indices are on the axes of each space group's standard setting. Each crystal was relaxed beforehand in r²SCAN+rVV10 in VASP. The learned potential PET-MAD ranked its faces and endings, and with D3 chose the arrangement, and but for magnetic metals and some other magnets set the film's thinning and inner displacements and each slab's far face, which DFT holds as they are. r²SCAN+rVV10 in our DFT code (PAW, 480 eV, dipole correction) relaxed up to 6 Å on each side of the interface, and the same atoms of each slab alone, for up to three pairs of endings. The values are those of the pair with the highest work of separation less the cost of its two cuts, which is the potential's less what the bare slabs gain in DFT. Band edges are those of the unstrained bulk crystals in HSE06, plus any spin–orbit shift from r²SCAN in VASP, lined up by the atoms' potentials in each slab's middle, and followed to the interface along any field there.", "check_against_measurements": {"summary": "The valence offsets were compared with published measurements on 103 pairs, whatever face was measured, and the conduction offsets on 40, many of them derived from measured gaps. They were 0.91 and 0.93 eV off (root mean square). Half of the valence offsets were within 0.38 eV, but 19 missed by over 1 eV, and the worst by 3.9 eV. Sorted afterwards, those with a face that is said to be made neutral by a partly filled plane, or with a warning of a field, did no better than predicting no change, and those with a gap of over 6 eV were about 1.2 eV off. The work and the dipole are unchecked. About a fifth of the library was added after this comparison: most of its magnets, ordered alloys and semimetals, every crystal of over 24 atoms, and those with Pr, Nd or a noble gas.", "properties": {"valence offset": {"bar": "missed, with a mean error in a change of 0.92 eV, against a bar of 0.35 and 1.76 for predicting no change", "least_change_taken_as_resolved": "0.95 eV"}, "conduction offset": {"bar": "missed, with a mean error in a change of 0.70 eV, against a bar of 0.35 and 1.42 for predicting no change", "least_change_taken_as_resolved": "0.95 eV"}}}, "warnings": ["Only those faces of Y₂Ge₂O₇ that have small cells were tried, so it may have one of lower energy.", "Nothing tests how far the two crystals would react in time, or whether this interface could be grown. Other faces, endings or oxygen contents can give very different values."], "caution": "Some of these results are doubtful; see the notes after them.", "substrate": {"formula": "Y2Ge2O7", "space_group": "P4_32_12", "lattice_lengths_A": [6.799, 6.799, 12.379], "face": "(100)", "cells_in_the_ending": 1, "outer_planes_before_relaxing": "O₂, O at 1.0 Å, Y₂GeO at 1.3 Å, GeO₂ at 1.8 Å (the cut goes through a plane of Y₂GeO₄, and leaves it partly filled, with O₂)", "on_the_relaxed_bare_face": "each element's outermost atom lies at a depth of 0.0 Å for O, 0.6 Å for Y and 1.0 Å for Ge", "hse06_gap_eV": 5.83, "r2scan_rvv10_gap_without_spin_orbit_coupling_eV": 4.65, "spin_orbit_coupling_included": true, "bare_ionisation_energy_eV": 8.04, "bare_electron_affinity_eV": 2.21}, "film": {"formula": "La2O2S", "space_group": "P-3m1", "lattice_lengths_A": [4.042, 4.042, 6.931], "face": "(0001)", "cells_in_the_ending": 1, "outer_planes_before_relaxing": "O, La at 0.6 Å, S at 2.6 Å", "on_the_relaxed_bare_face": "each element's outermost atom lies at a depth of 0.0 Å for O, 0.6 Å for La and 2.5 Å for S", "note": "The lattice lengths are the unstrained crystal's, and the bare levels the strained film's.", "hse06_gap_eV": 4.08, "r2scan_rvv10_gap_without_spin_orbit_coupling_eV": 3.34, "spin_orbit_coupling_included": true, "bare_ionisation_energy_eV": 5.59, "bare_electron_affinity_eV": 1.51}, "fit": "6 cells of La₂O₂S(0001) on 1 of Y₂Ge₂O₇(100), with [1-100] along [010], in 84.2 Å² and 222 atoms; the film is strained by +2.1% and −2.9% in the plane and +0.5% along its normal", "values": {"valence_offset_eV": 2.36, "conduction_offset_eV": 0.61, "work_of_separation_J_per_m2": 1.44, "shortest_distance_across_A": 1.74, "interface_dipole_eV": -0.09, "alignment": "staggered (type II), with the lower conduction edge in Y₂Ge₂O₇ and the higher valence edge in La₂O₂S"}, "standard_errors": {}, "definitions": {"valence_offset_eV": "The film's valence edge less the substrate's.", "conduction_offset_eV": "The film's conduction edge less the substrate's.", "work_of_separation_J_per_m2": "The energy to part the interface into two relaxed slabs, with the film still strained.", "shortest_distance_across_A": "The shortest distance between an atom of the substrate and one of the film.", "interface_dipole_eV": "How far joining raises the film's levels against the substrate's, from where a common vacuum level puts them."}, "search": ["the learned potential PET-MAD, with D3's dispersion, relaxed 32 placings, and has a work of separation of 1.51 J/m² for this one", "Y₂Ge₂O₇ ends, before relaxing and in one cell of its face, in O₂, O at 1.0 Å, Y₂GeO at 1.3 Å, GeO₂ at 1.8 Å (the cut goes through a plane of Y₂GeO₄, and leaves it partly filled, with O₂)", "La₂O₂S ends, before relaxing and in one cell of its face, in O, La at 0.6 Å, S at 2.6 Å"], "other_endings": [], "bonding": "shortest distance across 1.74 Å (O–Ge, the film's atom first); contacts within 1.17 times their covalent radii and 0.7 Å of both atoms' shortest: O–Ge 1.2 per nm² at 1.74 Å, O–Y 2.4 per nm² at 2.13–2.26 Å, La–O 8.3 per nm² at 2.34–2.82 Å", "structure": {"cell_A": [[6.799, 0.0, 0.0], [0.0, 12.379, 0.0], [0.0, 0.0, 56.0]], "symbols": "O O O Ge Y O Y Ge O O O O O O Ge Y O Y Ge O O O O O O Ge Y O Y Ge O O O O O O Ge Y O Y Ge O O O O O O Ge Y O Y Ge O O O O O O Ge Y O Y Ge O O O O O O Ge Y O Y Ge O O O O O O Ge Y O Y Ge O O O O O O Ge Y O Y Ge O O O O O O Ge Y O Y Ge O O O O O O Ge Y O Y Ge O O O O O O Ge Y O Y Ge O O O O La S La O O La S La O O La S La O O La S La O O La S La O O La S La O O La S La O O La S La O O La S La O O La S La O O La S La O O La S La O O La S La O O La S La O O La S La O O La S La O O La S La O O La S La O", "substrate_atoms": 132, "positions_from_the_learned_potential_A": [[4.09, 4.24, 7.41], [2.82, 0.35, 7.59], [1.65, 2.84, 8.65], [2.63, 4.26, 8.36], [5.72, 5.0, 8.63], [1.22, 5.36, 8.1], [1.79, 6.93, 9.56], [2.46, 1.24, 8.94], [3.62, 7.75, 9.05], [6.21, 6.94, 9.49], [2.72, 10.57, 9.56], [3.44, 5.03, 9.81], [1.2, 0.71, 10.2], [3.7, 1.74, 10.14], [4.83, 7.75, 10.26], [5.86, 1.57, 10.6], [5.51, 11.83, 10.35], [0.82, 10.84, 10.61], [4.06, 10.84, 10.58], [6.21, 4.0, 10.61], [1.14, 8.63, 10.9], [5.12, 9.38, 10.88], [1.32, 6.15, 11.72], [4.41, 6.82, 11.74], [3.15, 11.5, 12.0], [0.57, 4.5, 11.94], [4.11, 4.57, 11.95], [2.06, 3.62, 12.06], [2.44, 1.35, 12.14], [1.04, 7.81, 12.41], [0.23, 1.57, 12.53], [4.52, 2.22, 12.6], [0.52, 10.81, 12.8], [6.2, 4.62, 13.18], [2.3, 8.4, 13.47], [6.59, 7.75, 13.57], [5.76, 1.62, 13.72], [4.4, 7.61, 13.89], [4.65, 9.84, 14.01], [2.55, 10.7, 14.04], [6.12, 10.76, 14.08], [3.83, 5.31, 14.14], [2.43, 0.55, 14.29], [5.46, 0.0, 14.38], [2.06, 3.09, 15.1], [5.83, 2.54, 15.19], [0.43, 10.16, 15.34], [2.72, 4.71, 15.4], [5.95, 4.77, 15.44], [1.25, 5.64, 15.47], [1.0, 7.87, 15.59], [2.36, 1.48, 15.76], [3.19, 7.72, 15.91], [5.7, 7.07, 16.01], [2.87, 10.85, 16.23], [3.93, 4.66, 16.65], [1.1, 0.88, 16.87], [3.61, 1.53, 16.97], [4.44, 7.67, 17.12], [5.8, 1.68, 17.29], [5.55, 11.83, 17.41], [0.85, 10.96, 17.44], [4.08, 10.9, 17.48], [6.37, 3.98, 17.54], [0.97, 8.73, 17.69], [4.74, 9.28, 17.78], [1.34, 6.19, 18.5], [4.37, 6.74, 18.59], [2.97, 11.5, 18.74], [0.68, 4.57, 18.8], [4.24, 4.51, 18.84], [2.15, 3.65, 18.87], [2.4, 1.42, 18.99], [1.04, 7.81, 19.16], [0.21, 1.56, 19.31], [4.5, 2.21, 19.41], [0.53, 10.82, 19.63], [6.27, 4.63, 20.05], [2.3, 8.4, 20.27], [6.59, 7.75, 20.37], [5.76, 1.62, 20.52], [4.4, 7.61, 20.68], [4.65, 9.84, 20.81], [2.55, 10.7, 20.84], [6.12, 10.76, 20.88], [3.83, 5.31, 20.94], [2.43, 0.55, 21.09], [5.46, 0.0, 21.18], [2.06, 3.09, 21.9], [5.83, 2.54, 21.99], [0.43, 10.16, 22.14], [2.72, 4.71, 22.2], [5.95, 4.77, 22.24], [1.25, 5.64, 22.27], [1.0, 7.87, 22.39], [2.36, 1.48, 22.56], [3.19, 7.67, 22.81], [5.71, 7.1, 22.76], [2.82, 10.68, 23.01], [3.94, 4.71, 23.42], [1.02, 0.76, 23.5], [3.59, 1.49, 23.82], [4.51, 7.69, 23.91], [5.83, 1.6, 24.02], [5.46, 11.78, 24.1], [0.76, 10.92, 24.2], [3.96, 10.91, 24.26], [6.21, 4.16, 24.5], [0.93, 8.57, 24.6], [4.71, 9.32, 24.66], [1.68, 5.95, 25.64], [4.72, 6.83, 25.42], [2.74, 11.48, 25.43], [0.72, 4.36, 25.66], [3.97, 4.76, 25.54], [2.17, 3.5, 25.29], [2.63, 1.41, 26.09], [1.36, 7.66, 26.06], [0.24, 1.85, 25.93], [4.32, 3.03, 26.76], [6.73, 10.68, 26.49], [6.78, 4.16, 27.23], [2.76, 8.41, 26.76], [0.22, 7.82, 27.36], [5.92, 2.39, 27.18], [4.99, 8.53, 26.99], [4.24, 10.49, 27.63], [2.03, 10.56, 27.41], [5.57, 11.63, 27.43], [4.9, 0.7, 26.74], [6.16, 2.09, 28.87], [1.94, 0.29, 27.83], [0.81, 0.23, 48.59], [1.93, 2.29, 48.01], [3.07, 0.23, 46.04], [0.79, 0.23, 44.07], [1.89, 2.3, 43.44], [0.81, 0.23, 41.65], [1.91, 2.3, 41.01], [3.05, 0.23, 39.06], [0.79, 0.24, 37.11], [1.89, 2.3, 36.47], [0.81, 0.23, 34.69], [1.91, 2.31, 34.03], [3.13, 0.24, 31.99], [0.99, 0.56, 29.94], [2.06, 2.62, 29.57], [0.81, 4.35, 48.59], [1.93, 6.42, 48.01], [3.07, 4.36, 46.04], [0.79, 4.36, 44.07], [1.89, 6.43, 43.44], [0.81, 4.36, 41.65], [1.91, 6.42, 41.01], [3.05, 4.36, 39.06], [0.79, 4.36, 37.11], [1.89, 6.43, 36.47], [0.81, 4.36, 34.69], [1.89, 6.42, 34.05], [2.98, 4.38, 32.18], [0.61, 4.37, 29.81], [1.82, 6.36, 29.53], [4.21, 2.29, 48.59], [5.33, 4.36, 48.01], [6.47, 2.3, 46.04], [4.19, 2.3, 44.07], [5.29, 4.36, 43.44], [4.21, 2.3, 41.65], [5.31, 4.36, 41.01], [6.45, 2.3, 39.06], [4.19, 2.3, 37.11], [5.29, 4.36, 36.47], [4.21, 2.3, 34.69], [5.31, 4.37, 34.04], [6.46, 2.32, 32.1], [4.18, 2.59, 30.18], [5.06, 4.6, 29.59], [0.81, 8.48, 48.59], [1.93, 10.54, 48.01], [3.07, 8.48, 46.04], [0.79, 8.49, 44.07], [1.89, 10.55, 43.44], [0.81, 8.49, 41.65], [1.91, 10.55, 41.01], [3.05, 8.49, 39.06], [0.79, 8.49, 37.11], [1.89, 10.55, 36.47], [0.81, 8.49, 34.69], [1.9, 10.54, 34.03], [2.98, 8.48, 32.14], [0.68, 8.27, 29.98], [1.99, 10.14, 29.51], [4.21, 6.42, 48.59], [5.33, 8.48, 48.01], [6.47, 6.42, 46.04], [4.19, 6.42, 44.07], [5.29, 8.49, 43.44], [4.21, 6.42, 41.65], [5.31, 8.49, 41.01], [6.45, 6.42, 39.06], [4.19, 6.42, 37.11], [5.29, 8.49, 36.47], [4.21, 6.42, 34.69], [5.31, 8.48, 34.04], [6.41, 6.43, 32.09], [3.99, 6.41, 30.28], [5.08, 8.31, 29.26], [4.21, 10.54, 48.59], [5.33, 0.23, 48.01], [6.47, 10.55, 46.04], [4.19, 10.55, 44.07], [5.29, 0.24, 43.44], [4.21, 10.55, 41.65], [5.31, 0.23, 41.01], [6.45, 10.55, 39.06], [4.19, 10.55, 37.11], [5.29, 0.24, 36.47], [4.21, 10.55, 34.69], [5.32, 0.22, 34.02], [6.46, 10.49, 32.11], [4.21, 10.35, 30.23], [5.98, 11.68, 29.12]], "relaxed_positions_A": [[4.09, 4.24, 7.41], [2.82, 0.35, 7.59], [1.65, 2.84, 8.65], [2.63, 4.26, 8.36], [5.72, 5.0, 8.63], [1.22, 5.36, 8.1], [1.79, 6.93, 9.56], [2.46, 1.24, 8.94], [3.62, 7.75, 9.05], [6.21, 6.94, 9.49], [2.72, 10.57, 9.56], [3.44, 5.03, 9.81], [1.2, 0.71, 10.2], [3.7, 1.74, 10.14], [4.83, 7.75, 10.26], [5.86, 1.57, 10.6], [5.51, 11.83, 10.35], [0.82, 10.84, 10.61], [4.06, 10.84, 10.58], [6.21, 4.0, 10.61], [1.14, 8.63, 10.9], [5.12, 9.38, 10.88], [1.32, 6.15, 11.72], [4.41, 6.82, 11.74], [3.15, 11.5, 12.0], [0.57, 4.5, 11.94], [4.11, 4.57, 11.95], [2.06, 3.62, 12.06], [2.44, 1.35, 12.14], [1.04, 7.81, 12.41], [0.23, 1.57, 12.53], [4.52, 2.22, 12.6], [0.52, 10.81, 12.8], [6.2, 4.62, 13.18], [2.3, 8.4, 13.47], [6.59, 7.75, 13.57], [5.76, 1.62, 13.72], [4.4, 7.61, 13.89], [4.65, 9.84, 14.01], [2.55, 10.7, 14.04], [6.12, 10.76, 14.08], [3.83, 5.31, 14.14], [2.43, 0.55, 14.29], [5.46, 0.0, 14.38], [2.06, 3.09, 15.1], [5.83, 2.54, 15.19], [0.43, 10.16, 15.34], [2.72, 4.71, 15.4], [5.95, 4.77, 15.44], [1.25, 5.64, 15.47], [1.0, 7.87, 15.59], [2.36, 1.48, 15.76], [3.19, 7.72, 15.91], [5.7, 7.07, 16.01], [2.87, 10.85, 16.23], [3.93, 4.66, 16.65], [1.1, 0.88, 16.87], [3.61, 1.53, 16.97], [4.44, 7.67, 17.12], [5.8, 1.68, 17.29], [5.55, 11.83, 17.41], [0.85, 10.96, 17.44], [4.08, 10.9, 17.48], [6.37, 3.98, 17.54], [0.97, 8.73, 17.69], [4.74, 9.28, 17.78], [1.34, 6.19, 18.5], [4.37, 6.74, 18.59], [2.97, 11.5, 18.74], [0.68, 4.57, 18.8], [4.24, 4.51, 18.84], [2.15, 3.65, 18.87], [2.4, 1.42, 18.99], [1.04, 7.81, 19.16], [0.21, 1.56, 19.31], [4.5, 2.21, 19.41], [0.53, 10.82, 19.63], [6.27, 4.63, 20.05], [2.3, 8.4, 20.27], [6.59, 7.75, 20.37], [5.76, 1.62, 20.52], [4.4, 7.61, 20.68], [4.65, 9.84, 20.81], [2.55, 10.7, 20.84], [6.12, 10.76, 20.88], [3.83, 5.31, 20.94], [2.43, 0.55, 21.09], [5.46, 0.0, 21.18], [2.06, 3.09, 21.9], [5.83, 2.54, 21.99], [0.43, 10.16, 22.14], [2.72, 4.71, 22.2], [5.95, 4.77, 22.24], [1.25, 5.64, 22.27], [1.0, 7.87, 22.39], [2.36, 1.48, 22.56], [3.19, 7.66, 22.79], [5.71, 7.11, 22.74], [2.82, 10.66, 22.99], [3.95, 4.72, 23.41], [1.0, 0.76, 23.46], [3.6, 1.49, 23.8], [4.51, 7.7, 23.91], [5.83, 1.61, 24.04], [5.46, 11.78, 24.06], [0.75, 10.94, 24.2], [3.97, 10.91, 24.24], [6.23, 4.14, 24.47], [0.92, 8.57, 24.56], [4.72, 9.32, 24.65], [1.65, 5.95, 25.63], [4.74, 6.82, 25.41], [2.74, 11.49, 25.39], [0.73, 4.36, 25.64], [3.98, 4.76, 25.54], [2.19, 3.5, 25.3], [2.65, 1.41, 26.13], [1.35, 7.67, 26.03], [0.28, 1.82, 25.94], [4.35, 3.0, 26.7], [6.78, 10.76, 26.39], [6.77, 4.14, 27.21], [2.77, 8.4, 26.71], [0.23, 7.91, 27.34], [5.94, 2.38, 27.18], [4.96, 8.47, 27.02], [4.24, 10.47, 27.55], [2.02, 10.55, 27.39], [5.57, 11.61, 27.36], [4.91, 0.68, 26.69], [6.15, 2.04, 28.86], [2.04, 0.27, 27.87], [0.81, 0.23, 48.58], [1.94, 2.29, 48.0], [3.07, 0.23, 46.03], [0.8, 0.24, 44.06], [1.89, 2.3, 43.43], [0.81, 0.24, 41.64], [1.92, 2.3, 41.0], [3.05, 0.24, 39.05], [0.79, 0.24, 37.1], [1.89, 2.3, 36.46], [0.81, 0.24, 34.68], [1.91, 2.31, 34.04], [3.15, 0.23, 31.95], [0.99, 0.52, 29.95], [2.06, 2.62, 29.52], [0.81, 4.35, 48.58], [1.94, 6.42, 48.0], [3.07, 4.36, 46.03], [0.8, 4.36, 44.06], [1.89, 6.43, 43.43], [0.81, 4.36, 41.64], [1.92, 6.42, 41.0], [3.05, 4.36, 39.05], [0.79, 4.36, 37.1], [1.89, 6.43, 36.46], [0.81, 4.36, 34.68], [1.9, 6.42, 34.05], [2.97, 4.38, 32.16], [0.62, 4.36, 29.85], [1.82, 6.36, 29.52], [4.21, 2.29, 48.58], [5.34, 4.36, 48.0], [6.47, 2.3, 46.03], [4.2, 2.3, 44.06], [5.29, 4.36, 43.43], [4.21, 2.3, 41.64], [5.32, 4.36, 41.0], [6.45, 2.3, 39.05], [4.19, 2.3, 37.1], [5.29, 4.36, 36.46], [4.21, 2.3, 34.68], [5.31, 4.37, 34.04], [6.47, 2.32, 32.08], [4.18, 2.58, 30.19], [5.06, 4.6, 29.56], [0.81, 8.48, 48.58], [1.94, 10.55, 48.0], [3.07, 8.49, 46.03], [0.8, 8.49, 44.06], [1.89, 10.55, 43.43], [0.81, 8.49, 41.64], [1.92, 10.55, 41.0], [3.05, 8.49, 39.05], [0.79, 8.49, 37.1], [1.89, 10.55, 36.46], [0.81, 8.49, 34.68], [1.9, 10.55, 34.03], [2.99, 8.49, 32.12], [0.68, 8.29, 29.99], [2.01, 10.15, 29.48], [4.21, 6.42, 48.58], [5.34, 8.48, 48.0], [6.47, 6.42, 46.03], [4.2, 6.42, 44.06], [5.29, 8.49, 43.43], [4.21, 6.42, 41.64], [5.32, 8.49, 41.0], [6.45, 6.42, 39.05], [4.19, 6.43, 37.1], [5.29, 8.49, 36.46], [4.21, 6.42, 34.68], [5.32, 8.49, 34.04], [6.42, 6.43, 32.07], [3.99, 6.4, 30.31], [5.06, 8.31, 29.27], [4.21, 10.54, 48.58], [5.34, 0.23, 48.0], [6.47, 10.55, 46.03], [4.2, 10.55, 44.06], [5.29, 0.24, 43.43], [4.21, 10.55, 41.64], [5.32, 0.23, 41.0], [6.45, 10.55, 39.05], [4.19, 10.55, 37.1], [5.29, 0.24, 36.46], [4.21, 10.55, 34.68], [5.33, 0.23, 34.02], [6.47, 10.51, 32.07], [4.22, 10.37, 30.22], [6.04, 11.58, 29.03]], "largest_force_eV_per_A": 0.018}, "notes_on_the_results": {"warnings": ["Alone, the slab of Y₂Ge₂O₇ has states deep in its gap, as a face that isn't fully reconstructed does. Its bare levels, the dipole and the work may therefore be far from a real surface's, and so may the line-up where the crystals hardly bond.", "The joined cell has rearranged, moving an atom of O in Y₂Ge₂O₇ by 3.1 Å and an atom of O in La₂O₂S by 1.4 Å, and another search could end elsewhere.", "The crystals have begun to react or mix, and the values include that. These atoms have lost at least half of their shortest bonds to their own crystal, and are bonded to the other: 1 O of Y₂Ge₂O₇ (from Ge to La).", "Alone, the slab of Y₂Ge₂O₇ has rearranged, moving an atom of O by 2.7 Å, much as in the joined cell. Its bare levels are that slab's, and the work is measured against it."]}, "run_times": ["structure search with the learned potential PET-MAD and D3 (222 atoms): 1,097 s on 16 vCPUs (AMD EPYC).", "r²SCAN+rVV10 potentials and edges of a bulk crystal in our DFT code, 2 runs (5 to 44 atoms): 5 to 14 s each on 16 vCPUs (AMD EPYC).", "HSE06 band edges of a bulk crystal in our DFT code (44 atoms): 17 s on 60 vCPUs (AMD EPYC).", "HSE06 band edges of a bulk crystal in our DFT code (5 atoms): 8 s on 16 vCPUs (AMD EPYC).", "r²SCAN+rVV10 relaxation of a slab in our DFT code, 3 runs (90 to 222 atoms): 102 to 1,471 s each on 16 vCPUs (AMD EPYC).", "r²SCAN+rVV10 single point of a slab in our DFT code, 3 runs (90 to 222 atoms): 36 to 391 s each on 16 vCPUs (AMD EPYC, Intel Xeon)."]}